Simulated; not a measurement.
{"material": "I-42d CdSnP₂(110) on P6₃/mmc MoS₂(0001)", "family": "junctions of semiconductors and insulators", "design": {"substrate": "MoS2", "film": "CdSnP2", "fit": 1}, "method": "One abrupt interface between two stoichiometric slabs in vacuum, at 0 K, with the film strained to the substrate. Indices are on the axes of each space group's standard setting. Each crystal was relaxed beforehand in r²SCAN+rVV10 in VASP. The learned potential PET-MAD ranked its faces and endings, and with D3 chose the arrangement, and but for magnetic metals and some other magnets set the film's thinning and inner displacements and each slab's far face, which DFT holds as they are. r²SCAN+rVV10 in our DFT code (PAW, 480 eV, dipole correction) relaxed up to 6 Å on each side of the interface, and the same atoms of each slab alone, for up to three pairs of endings. The values are those of the pair with the highest work of separation less the cost of its two cuts, which is the potential's less what the bare slabs gain in DFT. Band edges are those of the unstrained bulk crystals in HSE06, plus any spin–orbit shift from r²SCAN in VASP, lined up by the atoms' potentials in each slab's middle, and followed to the interface along any field there.", "check_against_measurements": {"summary": "The valence offsets were compared with published measurements on 103 pairs, whatever face was measured, and the conduction offsets on 40, many of them derived from measured gaps. They were 0.91 and 0.93 eV off (root mean square). Half of the valence offsets were within 0.38 eV, but 19 missed by over 1 eV, and the worst by 3.9 eV. Sorted afterwards, those with a face that is said to be made neutral by a partly filled plane, or with a warning of a field, did no better than predicting no change, and those with a gap of over 6 eV were about 1.2 eV off. The work and the dipole are unchecked. About a fifth of the library was added after this comparison: most of its magnets, ordered alloys and semimetals, every crystal of over 24 atoms, and those with Pr, Nd or a noble gas.", "properties": {"valence offset": {"bar": "missed, with a mean error in a change of 0.92 eV, against a bar of 0.35 and 1.76 for predicting no change", "least_change_taken_as_resolved": "0.95 eV"}, "conduction offset": {"bar": "missed, with a mean error in a change of 0.70 eV, against a bar of 0.35 and 1.42 for predicting no change", "least_change_taken_as_resolved": "0.95 eV"}}}, "known_limit": "Our DFT code often warns that a k-mesh, which is shifted off Γ, lacks the crystal's symmetry. For 107 bulk crystals with that warning, the HSE06 gaps were within 0.1 eV of VASP's. Its effect on the slabs is untested.", "warnings": ["Nothing tests how far the two crystals would react in time, or whether this interface could be grown. Other faces, endings or oxygen contents can give very different values."], "substrate": {"formula": "MoS2", "space_group": "P6_3/mmc", "lattice_lengths_A": [3.175, 3.175, 12.402], "face": "(0001)", "cells_in_the_ending": 1, "outer_planes_before_relaxing": "S, Mo at 1.6 Å", "on_the_relaxed_bare_face": "each element's outermost atom lies at a depth of 0.0 Å for S and 1.6 Å for Mo", "hse06_gap_eV": 1.45, "r2scan_rvv10_gap_without_spin_orbit_coupling_eV": 1.01, "spin_orbit_coupling_included": true, "bare_ionisation_energy_eV": 5.73, "bare_electron_affinity_eV": 4.29}, "film": {"formula": "CdSnP2", "space_group": "I-42d", "lattice_lengths_A": [5.911, 5.911, 11.564], "face": "(110)", "cells_in_the_ending": 1, "outer_planes_before_relaxing": "CdSnP₂, CdSnP₂ at 2.1 Å", "on_the_relaxed_bare_face": "each element's outermost atom lies at a depth of 0.0 Å for P, 0.8 Å for Cd and 0.8 Å for Sn", "note": "The lattice lengths are the unstrained crystal's, and the bare levels the strained film's.", "hse06_gap_eV": 1.2, "r2scan_rvv10_gap_without_spin_orbit_coupling_eV": 0.82, "spin_orbit_coupling_included": true, "bare_ionisation_energy_eV": 5.59, "bare_electron_affinity_eV": 4.39}, "fit": "2 cells of CdSnP₂(110) on 11 of MoS₂(0001), with [1-10] along [5-4-10], in 96.0 Å² and 220 atoms; the film is strained by +2.4% and −3.0% in the plane and +0.4% along its normal", "values": {"valence_offset_eV": 0.07, "conduction_offset_eV": -0.17, "work_of_separation_J_per_m2": 0.26, "shortest_distance_across_A": 3.13, "interface_dipole_eV": -0.07, "alignment": "between types I and II, as the two valence edges are nearly level"}, "standard_errors": {}, "definitions": {"valence_offset_eV": "The film's valence edge less the substrate's.", "conduction_offset_eV": "The film's conduction edge less the substrate's.", "work_of_separation_J_per_m2": "The energy to part the interface into two relaxed slabs, with the film still strained.", "shortest_distance_across_A": "The shortest distance between an atom of the substrate and one of the film.", "interface_dipole_eV": "How far joining raises the film's levels against the substrate's, from where a common vacuum level puts them."}, "search": ["the learned potential PET-MAD, with D3's dispersion, relaxed 32 placings, and has a work of separation of 0.28 J/m² for this one", "MoS₂ ends, before relaxing and in one cell of its face, in S, Mo at 1.6 Å", "CdSnP₂ ends, before relaxing and in one cell of its face, in CdSnP₂, CdSnP₂ at 2.1 Å"], "other_endings": [], "bonding": "shortest distance across 3.13 Å (P–S, the film's atom first); contacts within 1.17 times their covalent radii and 0.7 Å of both atoms' shortest: none", "structure": {"cell_A": [[-1.587, 8.248, 0.0], [-11.112, -2.749, 0.0], [0.0, 0.0, 60.48]], "symbols": "S Mo S S Mo S S Mo S S Mo S S Mo S S Mo S S Mo S S Mo S S Mo S S Mo S S Mo S S Mo S S Mo S S Mo S S Mo S S Mo S S Mo S S Mo S S Mo S S Mo S S Mo S S Mo S S Mo S S Mo S S Mo S S Mo S S Mo S S Mo S S Mo S S Mo S S Mo S S Mo S S Mo S S Mo S S Mo S S Mo S S Mo S S Mo S S Mo S S Mo S S Mo S S Mo S S Mo S S Mo S P Cd Sn P P Cd Sn P P Cd Sn P P Cd Sn P P Cd Sn P P Cd Sn P P Cd Sn P P Cd Sn P P Cd Sn P P Cd Sn P P Cd Sn P P Cd Sn P P Cd Sn P P Cd Sn P P Cd Sn P P Cd Sn P P Cd Sn P P Cd Sn P P Cd Sn P P Cd Sn P P Cd Sn P P Cd Sn P", "substrate_atoms": 132, "positions_from_the_learned_potential_A": [[-7.94, 0.92, 7.17], [-9.53, 1.83, 8.72], [-7.94, 0.92, 10.28], [-9.52, 1.83, 13.33], [-7.94, 0.92, 14.88], [-9.52, 1.83, 16.44], [-7.94, 0.92, 19.53], [-9.52, 1.83, 21.09], [-7.94, 0.92, 22.64], [-9.52, 1.84, 25.68], [-7.94, 0.92, 27.24], [-9.52, 1.84, 28.8], [-9.53, 3.67, 7.17], [-11.11, 4.58, 8.72], [-9.53, 3.67, 10.28], [-11.11, 4.58, 13.33], [-9.52, 3.67, 14.88], [-11.11, 4.58, 16.44], [-9.52, 3.67, 19.53], [-11.11, 4.58, 21.09], [-9.52, 3.67, 22.64], [-11.11, 4.6, 25.68], [-9.53, 3.67, 27.23], [-11.11, 4.59, 28.8], [-4.76, 0.92, 7.17], [-6.35, 1.83, 8.72], [-4.76, 0.92, 10.28], [-6.35, 1.83, 13.33], [-4.76, 0.92, 14.88], [-6.35, 1.83, 16.44], [-4.76, 0.92, 19.53], [-6.35, 1.83, 21.09], [-4.76, 0.92, 22.64], [-6.35, 1.84, 25.67], [-4.75, 0.93, 27.22], [-6.34, 1.85, 28.77], [-6.35, 3.67, 7.17], [-7.94, 4.58, 8.72], [-6.35, 3.67, 10.28], [-7.94, 4.58, 13.33], [-6.35, 3.67, 14.88], [-7.94, 4.58, 16.44], [-6.35, 3.67, 19.53], [-7.94, 4.58, 21.09], [-6.35, 3.67, 22.64], [-7.94, 4.59, 25.67], [-6.34, 3.68, 27.22], [-7.94, 4.57, 28.77], [-7.94, 6.42, 7.17], [-7.94, -0.92, 8.72], [-7.94, 6.42, 10.28], [-7.94, -0.92, 13.33], [-7.94, 6.42, 14.88], [-7.94, -0.92, 16.44], [-7.94, 6.42, 19.53], [-7.94, -0.92, 21.09], [-7.94, 6.42, 22.64], [-7.93, -0.91, 25.68], [-7.94, 6.42, 27.24], [-7.93, -0.91, 28.8], [-1.59, 0.92, 7.17], [-3.18, 1.83, 8.72], [-1.59, 0.92, 10.28], [-3.17, 1.83, 13.33], [-1.59, 0.92, 14.88], [-3.17, 1.83, 16.44], [-1.59, 0.92, 19.53], [-3.17, 1.83, 21.09], [-1.59, 0.92, 22.64], [-3.17, 1.85, 25.68], [-1.59, 0.93, 27.23], [-3.18, 1.84, 28.79], [-3.18, 3.67, 7.17], [-4.76, 4.58, 8.72], [-3.18, 3.67, 10.28], [-4.76, 4.58, 13.33], [-3.17, 3.67, 14.88], [-4.76, 4.58, 16.44], [-3.17, 3.67, 19.53], [-4.76, 4.58, 21.09], [-3.17, 3.67, 22.64], [-4.75, 4.6, 25.68], [-3.17, 3.68, 27.24], [-4.76, 4.6, 28.8], [-4.76, 6.42, 7.17], [-4.76, -0.92, 8.72], [-4.76, 6.42, 10.28], [-4.76, -0.92, 13.33], [-4.76, 6.42, 14.88], [-4.76, -0.92, 16.44], [-4.76, 6.42, 19.53], [-4.76, -0.92, 21.09], [-4.76, 6.42, 22.64], [-4.76, -0.91, 25.68], [-4.76, 6.43, 27.23], [-4.76, -0.89, 28.79], [-9.53, -1.83, 7.17], [-11.11, -0.92, 8.72], [-9.53, -1.83, 10.28], [-11.11, -0.92, 13.33], [-9.52, -1.83, 14.88], [-11.11, -0.92, 16.44], [-9.52, -1.83, 19.53], [-11.11, -0.92, 21.09], [-9.52, -1.83, 22.64], [-11.1, -0.9, 25.68], [-9.51, -1.82, 27.24], [-11.1, -0.91, 28.79], [-11.11, 0.92, 7.17], [-1.59, 4.58, 8.72], [-11.11, 0.92, 10.28], [-1.59, 4.58, 13.33], [-11.11, 0.92, 14.88], [-1.59, 4.58, 16.44], [-11.11, 0.92, 19.53], [-1.59, 4.58, 21.09], [-11.11, 0.92, 22.64], [-1.58, 4.59, 25.68], [-11.11, 0.93, 27.24], [-1.59, 4.61, 28.78], [-1.59, 6.42, 7.17], [-3.18, 7.33, 8.72], [-1.59, 6.42, 10.28], [-3.17, 7.33, 13.33], [-1.59, 6.42, 14.88], [-3.17, 7.33, 16.44], [-1.59, 6.42, 19.53], [-3.17, 7.33, 21.09], [-1.59, 6.42, 22.64], [-3.18, 7.35, 25.67], [-1.59, 6.43, 27.23], [-3.18, 7.35, 28.78], [-1.46, 2.81, 53.31], [-11.74, 2.32, 52.54], [-11.02, -1.59, 52.51], [-2.24, 7.06, 53.03], [-4.43, 4.29, 50.87], [-8.94, 5.27, 50.98], [-3.48, 6.65, 50.88], [-10.01, 2.91, 50.79], [-2.09, 7.01, 48.79], [-10.59, -1.61, 48.73], [-11.38, 2.55, 48.72], [-1.28, 2.96, 48.75], [-9.98, 2.97, 46.69], [-3.43, 6.65, 46.64], [-8.99, 5.3, 46.66], [-4.45, 4.27, 46.62], [-1.27, 2.9, 44.59], [-11.36, 2.52, 44.57], [-10.58, -1.57, 44.54], [-2.04, 7.09, 44.52], [-4.43, 4.34, 42.49], [-2.63, 2.52, 42.44], [-3.44, 6.67, 42.47], [-10.0, 2.9, 42.42], [-2.07, 7.02, 40.39], [-10.57, -1.6, 40.37], [-11.37, 2.55, 40.34], [-1.25, 2.97, 40.32], [-9.98, 2.97, 38.29], [-3.43, 6.65, 38.25], [-8.99, 5.3, 38.27], [-4.45, 4.27, 38.22], [-1.28, 2.89, 36.17], [-11.38, 2.52, 36.19], [-10.59, -1.6, 36.16], [-2.08, 7.07, 36.12], [-4.44, 4.31, 34.09], [-2.58, 2.56, 33.95], [-3.45, 6.65, 34.03], [-9.97, 2.93, 34.04], [-2.17, 6.88, 31.86], [-10.92, -1.69, 32.28], [-11.69, 2.29, 32.38], [-1.42, 2.9, 31.66], [-7.81, 5.56, 53.31], [-5.39, -0.43, 52.54], [-6.26, 3.91, 52.51], [-7.0, 1.56, 53.03], [-9.19, -1.21, 50.87], [-2.59, 2.53, 50.98], [-8.24, 1.15, 50.88], [-3.66, 0.16, 50.79], [-6.86, 1.51, 48.79], [-5.83, 3.88, 48.73], [-5.04, -0.2, 48.72], [-7.63, 5.71, 48.75], [-3.63, 0.22, 46.69], [-8.19, 1.15, 46.64], [-2.64, 2.55, 46.66], [-9.21, -1.23, 46.62], [-7.62, 5.65, 44.59], [-5.01, -0.23, 44.57], [-5.82, 3.92, 44.54], [-6.81, 1.59, 44.52], [-9.19, -1.16, 42.49], [-8.98, 5.27, 42.44], [-8.2, 1.18, 42.47], [-3.65, 0.15, 42.42], [-6.83, 1.52, 40.39], [-5.81, 3.9, 40.37], [-5.02, -0.2, 40.34], [-7.6, 5.72, 40.32], [-3.63, 0.22, 38.29], [-8.19, 1.15, 38.25], [-2.64, 2.55, 38.27], [-9.21, -1.23, 38.22], [-7.62, 5.64, 36.18], [-5.0, -0.23, 36.17], [-5.82, 3.9, 36.15], [-6.82, 1.57, 36.14], [-9.2, -1.18, 34.11], [-8.93, 5.32, 33.97], [-8.2, 1.16, 34.06], [-3.63, 0.18, 33.99], [-7.01, 1.44, 31.85], [-6.19, 3.87, 32.28], [-5.39, -0.39, 32.32], [-7.82, 5.7, 31.67]], "relaxed_positions_A": [[-7.94, 0.92, 7.17], [-9.53, 1.83, 8.72], [-7.94, 0.92, 10.28], [-9.52, 1.83, 13.33], [-7.94, 0.92, 14.88], [-9.52, 1.83, 16.44], [-7.94, 0.92, 19.53], [-9.52, 1.83, 21.09], [-7.94, 0.92, 22.64], [-9.53, 1.84, 25.69], [-7.93, 0.93, 27.25], [-9.52, 1.85, 28.81], [-9.53, 3.67, 7.17], [-11.11, 4.58, 8.72], [-9.53, 3.67, 10.28], [-11.11, 4.58, 13.33], [-9.52, 3.67, 14.88], [-11.11, 4.58, 16.44], [-9.52, 3.67, 19.53], [-11.11, 4.58, 21.09], [-9.52, 3.67, 22.64], [-11.11, 4.6, 25.69], [-9.53, 3.67, 27.24], [-11.11, 4.59, 28.8], [-4.76, 0.92, 7.17], [-6.35, 1.83, 8.72], [-4.76, 0.92, 10.28], [-6.35, 1.83, 13.33], [-4.76, 0.92, 14.88], [-6.35, 1.83, 16.44], [-4.76, 0.92, 19.53], [-6.35, 1.83, 21.09], [-4.76, 0.92, 22.64], [-6.35, 1.84, 25.68], [-4.76, 0.93, 27.22], [-6.34, 1.85, 28.77], [-6.35, 3.67, 7.17], [-7.94, 4.58, 8.72], [-6.35, 3.67, 10.28], [-7.94, 4.58, 13.33], [-6.35, 3.67, 14.88], [-7.94, 4.58, 16.44], [-6.35, 3.67, 19.53], [-7.94, 4.58, 21.09], [-6.35, 3.67, 22.64], [-7.94, 4.6, 25.68], [-6.35, 3.68, 27.22], [-7.94, 4.58, 28.78], [-7.94, 6.42, 7.17], [-7.94, -0.92, 8.72], [-7.94, 6.42, 10.28], [-7.94, -0.92, 13.33], [-7.94, 6.42, 14.88], [-7.94, -0.92, 16.44], [-7.94, 6.42, 19.53], [-7.94, -0.92, 21.09], [-7.94, 6.42, 22.64], [-7.93, -0.9, 25.69], [-7.94, 6.42, 27.25], [-7.93, -0.9, 28.81], [-1.59, 0.92, 7.17], [-3.18, 1.83, 8.72], [-1.59, 0.92, 10.28], [-3.17, 1.83, 13.33], [-1.59, 0.92, 14.88], [-3.17, 1.83, 16.44], [-1.59, 0.92, 19.53], [-3.17, 1.83, 21.09], [-1.59, 0.92, 22.64], [-3.17, 1.85, 25.68], [-1.59, 0.93, 27.24], [-3.18, 1.84, 28.8], [-3.18, 3.67, 7.17], [-4.76, 4.58, 8.72], [-3.18, 3.67, 10.28], [-4.76, 4.58, 13.33], [-3.17, 3.67, 14.88], [-4.76, 4.58, 16.44], [-3.17, 3.67, 19.53], [-4.76, 4.58, 21.09], [-3.17, 3.67, 22.64], [-4.75, 4.6, 25.69], [-3.17, 3.68, 27.25], [-4.77, 4.59, 28.81], [-4.76, 6.42, 7.17], [-4.76, -0.92, 8.72], [-4.76, 6.42, 10.28], [-4.76, -0.92, 13.33], [-4.76, 6.42, 14.88], [-4.76, -0.92, 16.44], [-4.76, 6.42, 19.53], [-4.76, -0.92, 21.09], [-4.76, 6.42, 22.64], [-4.76, -0.91, 25.69], [-4.76, 6.43, 27.24], [-4.76, -0.89, 28.79], [-9.53, -1.83, 7.17], [-11.11, -0.92, 8.72], [-9.53, -1.83, 10.28], [-11.11, -0.92, 13.33], [-9.52, -1.83, 14.88], [-11.11, -0.92, 16.44], [-9.52, -1.83, 19.53], [-11.11, -0.92, 21.09], [-9.52, -1.83, 22.64], [-11.11, -0.9, 25.69], [-9.52, -1.82, 27.24], [-11.1, -0.91, 28.8], [-11.11, 0.92, 7.17], [-1.59, 4.58, 8.72], [-11.11, 0.92, 10.28], [-1.59, 4.58, 13.33], [-11.11, 0.92, 14.88], [-1.59, 4.58, 16.44], [-11.11, 0.92, 19.53], [-1.59, 4.58, 21.09], [-11.11, 0.92, 22.64], [-1.59, 4.6, 25.69], [-11.11, 0.93, 27.25], [-1.59, 4.61, 28.79], [-1.59, 6.42, 7.17], [-3.18, 7.33, 8.72], [-1.59, 6.42, 10.28], [-3.17, 7.33, 13.33], [-1.59, 6.42, 14.88], [-3.17, 7.33, 16.44], [-1.59, 6.42, 19.53], [-3.17, 7.33, 21.09], [-1.59, 6.42, 22.64], [-3.18, 7.35, 25.68], [-1.59, 6.44, 27.24], [-3.18, 7.36, 28.78], [-1.44, 2.8, 53.35], [-11.73, 2.31, 52.58], [-11.0, -1.61, 52.55], [-2.22, 7.05, 53.07], [-4.41, 4.28, 50.91], [-8.92, 5.26, 51.01], [-3.46, 6.64, 50.91], [-9.99, 2.9, 50.83], [-2.08, 7.0, 48.82], [-10.58, -1.63, 48.76], [-11.37, 2.54, 48.76], [-1.26, 2.95, 48.79], [-9.97, 2.95, 46.72], [-3.41, 6.63, 46.68], [-8.98, 5.29, 46.7], [-4.43, 4.26, 46.65], [-1.26, 2.88, 44.62], [-11.35, 2.51, 44.6], [-10.56, -1.59, 44.58], [-2.03, 7.08, 44.55], [-4.41, 4.33, 42.53], [-2.62, 2.51, 42.48], [-3.42, 6.66, 42.5], [-9.99, 2.88, 42.46], [-2.05, 7.01, 40.42], [-10.56, -1.62, 40.4], [-11.36, 2.54, 40.38], [-1.24, 2.95, 40.36], [-9.97, 2.95, 38.33], [-3.41, 6.63, 38.28], [-8.98, 5.29, 38.3], [-4.43, 4.26, 38.26], [-1.27, 2.88, 36.21], [-11.37, 2.51, 36.23], [-10.58, -1.61, 36.2], [-2.07, 7.07, 36.15], [-4.44, 4.3, 34.12], [-2.57, 2.56, 33.99], [-3.45, 6.64, 34.06], [-9.96, 2.93, 34.08], [-2.18, 6.88, 31.9], [-10.95, -1.69, 32.35], [-11.7, 2.28, 32.43], [-1.43, 2.9, 31.69], [-7.79, 5.55, 53.35], [-5.38, -0.44, 52.58], [-6.24, 3.89, 52.55], [-6.98, 1.55, 53.07], [-9.17, -1.22, 50.91], [-2.57, 2.51, 51.01], [-8.23, 1.14, 50.91], [-3.64, 0.15, 50.83], [-6.84, 1.5, 48.82], [-5.82, 3.87, 48.76], [-5.02, -0.21, 48.76], [-7.61, 5.7, 48.79], [-3.62, 0.2, 46.72], [-8.17, 1.13, 46.68], [-2.63, 2.54, 46.7], [-9.19, -1.24, 46.65], [-7.61, 5.63, 44.62], [-5.0, -0.24, 44.6], [-5.8, 3.91, 44.58], [-6.79, 1.58, 44.55], [-9.17, -1.17, 42.53], [-8.97, 5.26, 42.48], [-8.18, 1.16, 42.5], [-3.64, 0.13, 42.46], [-6.81, 1.51, 40.42], [-5.79, 3.88, 40.4], [-5.01, -0.21, 40.38], [-7.59, 5.7, 40.36], [-3.62, 0.2, 38.33], [-8.17, 1.13, 38.28], [-2.63, 2.54, 38.3], [-9.19, -1.24, 38.26], [-7.61, 5.63, 36.21], [-5.0, -0.24, 36.21], [-5.81, 3.89, 36.19], [-6.81, 1.56, 36.16], [-9.19, -1.2, 34.14], [-8.92, 5.31, 34.0], [-8.21, 1.14, 34.09], [-3.61, 0.19, 34.04], [-7.0, 1.43, 31.9], [-6.21, 3.86, 32.33], [-5.41, -0.41, 32.43], [-7.82, 5.69, 31.7]], "largest_force_eV_per_A": 0.05}, "run_times": ["structure search with the learned potential PET-MAD and D3 (220 atoms): 419 s on 16 vCPUs (AMD EPYC).", "r²SCAN+rVV10 potentials and edges of a bulk crystal in our DFT code, 2 runs (6 to 8 atoms): 5 to 12 s each on 16 vCPUs (AMD EPYC, Intel Xeon).", "HSE06 band edges of a bulk crystal in our DFT code, 2 runs (6 to 8 atoms): 6 to 9 s each on 16 vCPUs (AMD EPYC).", "r²SCAN+rVV10 relaxation of a slab in our DFT code, 3 runs (88 to 220 atoms): 41 to 337 s each on 16 vCPUs (AMD EPYC, Intel Xeon).", "r²SCAN+rVV10 single point of a slab in our DFT code (220 atoms): 224 s on 60 vCPUs (Intel Xeon).", "r²SCAN+rVV10 single point of a slab in our DFT code, 2 runs (88 to 132 atoms): 79 to 91 s each on 16 vCPUs (AMD EPYC)."]}